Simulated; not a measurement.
{"film": "amorphous In–Sn–Zn oxide (In:Sn:Zn = 3:1:2)", "defect": "one H in an oxygen vacancy", "series": "Single H atoms in oxygen vacancies in amorphous In–Sn–Zn oxide (In:Sn:Zn = 3:1:2), from site to site", "method": "Plane-wave PAW DFT in our DFT code, at the one k-point (¼, ¼, ¼) and at the film's own fixed lattice. r²SCAN found the structures, with the middle of a smooth cutoff at 330 eV in the searches and then at 540 eV. HSE06, DD-PBE0 and HISS are single points at those structures, at 510 eV. DD-PBE0 has 1/ε∞ = 0.251 of exact exchange, by the film's calculated ε∞, and HISS is a double range-separated hybrid. An even number of electrons was relaxed without spin, and then tested for a lower magnetic state in r²SCAN, but in the hybrids only at saddles with a narrow gap. \"HSE06, relaxed\" is no single point, but has each structure converged again in HSE06. At each charge DFT relaxed starting structures about the site, and for a full shell that stayed there a learned potential proposed more. The lowest form at the site was taken, which needn't be the lowest in the cell. Where hops were searched, it then settled, step by step, into any lower minimum that it reaches with its electrons kept, either over less than 0.2 eV or, if that minimum is no hop away, by a way no higher than its lowest hop. Values are for the settled form unless they say otherwise. Only forms with the H on metal were searched, and a hydroxyl beside trapped electrons may lie lower, as one did by 1.1 eV in r²SCAN in a cell of amorphous SnO₂. Further electrons count as the defect's if a metal within 4.2 Å of the H has a good share of them, so their trap may be a new bond beside it. Some starts at −1 moved metals, an O or the H by 1 to 3 Å to make room for one, and how fast such a form arises is unknown. The learned potential followed up only the first round of those starts, and only where that gave a new or lower form. A hop moves an O or H by over 1.5 Å to another site, or changes what an H is bonded to. It keeps any trapped electrons at every minimum and saddle on its way, and in r²SCAN has a barrier back of at least 0.15 eV. Its barrier is r²SCAN's highest saddle over the start, with no zero-point energy or correction for images. Where it has several, those within 0.1 eV of that one were tested too, and some lower ones, as where its prefactor is large. Its rate adds the waiting time over any of them that lengthens the wait by a quarter or more in some method. An untested one may still be the slowest. A rate is along that one way, and counts no time in any minimum but the start. A hop's end may fall further. A single hop may be undone, so these aren't the activation energies of diffusion. Climbing-image nudged elastic bands (NEBs) ran towards the likeliest neighbouring minima. A saddle was sought at each hump, and any that converged was relaxed down both sides, until saddles, or NEBs with no hump, joined the two ends, or a few rounds had run. The lowest hops found are given, with each sort of end in turn. Rates are from harmonic transition-state theory with quantum modes and no thermal expansion, times Skodje and Truhlar's tunnelling factor for a parabolic barrier. A prefactor is one saddle's rate divided by exp(−barrier/kT), so it includes the zero-point energy, which the barrier leaves out. Every method's rate has r²SCAN's prefactor, in which any other mode within 15 cm⁻¹ of zero counts as 15. The modes are the whole cell's, at the lower cutoff. Structures and charges are r²SCAN's. A metal counts as bonded to O and to H within 2.65 and 2.45 Å for In, 2.6 and 2.35 Å for Sn and 2.5 and 2.25 Å for Zn. A bond to O is broken or made if it passes that by 0.15 Å on both sides. Coordinates are in Å from the O, the vacant site, the H or the middle of two H.", "film's_making": "The film is modelled by 6 cubic and periodic cells of 145 atoms, with no surface and no hydrogen of their own. They're fully oxidised (In at +3, Sn at +4, Zn at +2), so no cation dopes them, and they have no carriers. A learned potential cooled each from a melt, at 30 K/ps from 1,900 to 700 K, at no pressure. Its cations began mixed at random, and cells so small can't show whether they would separate. r²SCAN relaxed the cells to zero pressure, though a cube keeps a shear stress, mostly of 1 to 2 GPa, and aged them: it put a vacancy (neutral, and +2) or a proton at each O, or a hydride beside each metal atom, relaxed, undid that and relaxed again, and kept forms that were over 0.04 eV lower with no O–O or metal–metal bond. A wider search can still find lower ones. A sputtered or ALD film isn't made so, and its structure may differ.", "known_errors": "A random sample of defects was repeated, across some tens of amorphous oxides of In or Sn with various other cations. At the same structures, 55 r²SCAN barriers differed in VASP by 0.04 eV (root mean square; 5% of their mean). Against the RPA at the same structures, 227 barriers differed by 14% of their mean in r²SCAN, 8% in HSE06, 7% in DD-PBE0 and 18% in HISS (root mean squares). On average r²SCAN's were 7% lower, and HISS's 7% higher. The following tests are of the same methods in amorphous In–Ga–Zn oxides, and not in this film. At 34 sites r²SCAN's search was repeated with twice the effort and another seed. Of their 50 lowest barriers, 37 stayed within 0.05 eV. The rest moved by a median of 24%, and three several-fold, mostly as the defect began in another form. At the full cutoff and with opposite finite differences, 12 hops' r²SCAN prefactors moved by 0.08 of a decade (root mean square; 20%), but the harmonic approximation itself wasn't tested. Converged again in cells eight times as large, in r²SCAN at the lower cutoff, 61 barriers moved by 0.10 eV (root mean square; 12% of their mean), and most where the defect rearranges the film widely. Nine more had saddles whose filled level lay over r²SCAN's conduction edge or within 0.3 eV of it, and at least four of those ionised. Even with their electrons kept at the defect, the nine fell by 25% on average (17% in HSE06 at those structures), and two by over 75%.", "lab_check": "Nothing that this method gives for defects in this film has been checked against measurements. Against six measured amorphous oxides with Sn or Mg, HSE06's gaps were on average 31% too narrow, and HISS's and DD-PBE0's 12 and 15% off (root mean squares). What follows is of the same method in oxides of In, Ga and Zn alone. We found no measured barrier or rate that is known to be this defect's, so these values are unchecked. Models of films' anneals and transistors' drift that were built on like calculations have missed their tests against measurements.", "cell": {"atoms": "In30 Sn10 Zn20 O85", "side_Å": 12.29, "film's_density_g/cm³": 6.55}, "site": "cell 5, site 111 (In2SnZn), an O that was chosen at random, apart from its cell's others", "charges": [{"charge": "+1", "start": {"vacant_O_site_in_the_perfect_film": {"its_metals_(and_how_many_O_each_has)": "Zn at 1.96 Å (4 O), Sn at 2.14 Å (6 O), In at 2.17 Å (5 O), In at 2.34 Å (6 O)", "Bader_charge_e": -1.3, "electron's_potential_energy_over_the_mean_at_O_eV": 0.02}, "hydrogen_is": "H on metal", "hydrogen": [{"nearest_O_Å": 2.602, "its_metals": "Zn at 1.62 Å (3 O), In at 1.91 Å (5 O)", "Bader_charge_e": -0.41}]}, "search": "49 relaxations at neighbouring places, 20 NEBs and 25 saddles, after pooling with another search in this cell", "ionising": "It can give electrons to the conduction band, as it becomes a hydroxyl. In r²SCAN the lowest such way found has its top 1.47 eV over the start. That is only an upper bound, and has no rate, since the band lies well over its true edge at this k-point. That way is lower than any hop that was found at this charge, so in r²SCAN it would probably ionise first.", "hops": [{"hop": "from H on metal to a hydroxyl", "saddles_on_the_way": 1, "H_moves_Å": [2.31], "film's_change": {"furthest_move": "In by 0.82 Å", "move_over_0.5_Å": "2 In and 1 O", "bonds_broken": "4 In–O and 1 Sn–O"}, "saddle": {"its_unstable_mode_moves_most": "H", "hydrogen": [{"nearest_O_Å": 1.393, "next_O_Å": 2.69, "between_those_O_Å": 2.75, "nearest_O's_metals": "In at 2.16 Å (5 O), In at 2.16 Å (5 O), In at 2.19 Å (6 O)", "its_metals": "Zn at 1.91 Å (3 O), In at 2.13 Å (6 O)", "Bader_charge_e": 0.03}], "atoms_within_3.5_Å_of_the_moving_H_xyz": "H 0.00 0.00 0.00; O 0.48 1.31 0.03; Zn -0.55 -1.83 -0.05; In 0.80 0.40 -1.94; O -1.98 1.32 1.25; O 2.47 -0.71 -0.82; In -1.37 2.35 -0.40; O -1.57 -1.62 1.65; O -1.38 1.22 -2.25; In -3.12 -0.39 0.84; In 1.60 2.41 1.52; Zn -0.76 -0.78 3.13; O 1.84 -1.87 2.24; Zn 1.97 -2.53 -1.28; O 0.77 -3.37 0.03", "imaginary_wavenumber_cm⁻¹": 1470}, "end": {"hydrogen_is": "a hydroxyl", "hydrogen": [{"nearest_O_Å": 0.981, "next_O_Å": 1.89, "between_those_O_Å": 2.6, "nearest_O's_metals": "In at 2.18 Å (5 O), In at 2.26 Å (5 O), In at 2.34 Å (4 O)", "Bader_charge_e": 0.59}], "trapped_electrons": {"of_the_highest_filled_level": "In with 4 O has 20% (and gains 0.66 e), Zn with 3 O has 17% (and gains 0.40 e)", "closest_of_those_metals": "In–Zn at 2.64 Å, against 3.30 in the perfect film"}}, "end_over_the_start_eV": {"r²SCAN": 0.46, "HSE06": 0.38, "DD-PBE0": 0.4, "HISS": 0.59, "HSE06, relaxed": 0.38}, "barrier_eV": {"r²SCAN": 1.82, "HSE06": 1.91, "DD-PBE0": 1.94, "HISS": 2.28, "HSE06, relaxed": 1.9}, "barrier's_range_across_methods": {"eV": 0.46, "percent_of_their_mean": 23}, "zero-point_change_eV": -0.11, "rates": {"100 °C": {"prefactor_THz": 6500.0, "log10_of_the_rate_per_second": {"r²SCAN": -8.7, "HSE06": -10.0, "DD-PBE0": -10.4, "HISS": -14.9, "HSE06, relaxed": -9.9}, "range_in_decades": 6.2, "H's_rate_over_D's": 7.4}, "250 °C": {"prefactor_THz": 950.0, "log10_of_the_rate_per_second": {"r²SCAN": -2.5, "HSE06": -3.5, "DD-PBE0": -3.7, "HISS": -6.9, "HSE06, relaxed": -3.4}, "range_in_decades": 4.4, "H's_rate_over_D's": 2.5}, "400 °C": {"prefactor_THz": 530.0, "log10_of_the_rate_per_second": {"r²SCAN": 1.1, "HSE06": 0.4, "DD-PBE0": 0.2, "HISS": -2.3, "HSE06, relaxed": 0.5}, "range_in_decades": 3.5, "H's_rate_over_D's": 1.9}}}, {"hop": "from H on metal to a hydroxyl", "saddles_on_the_way": 2, "H_moves_Å": [3.0], "film's_change": {"furthest_move": "Zn by 1.38 Å", "move_over_0.5_Å": "2 Zn and 1 O", "bonds_broken": "3 In–O and 3 Zn–O", "bonds_made": "2 In–O and 2 Zn–O"}, "saddle": {"its_unstable_mode_moves_most": "H", "hydrogen": [{"nearest_O_Å": 1.551, "its_metals": "Zn at 1.60 Å (3 O), Zn at 2.00 Å (4 O)", "Bader_charge_e": -0.01}], "atoms_within_3.5_Å_of_the_moving_H_xyz": "H 0.00 0.00 0.00; O 0.40 -1.49 0.10; Zn -1.48 0.22 -0.59; Zn 1.50 -0.45 -1.25; O 2.03 1.34 -0.63; O -1.99 0.42 1.59; O 1.44 0.04 2.34; Zn 1.68 -1.65 1.44; O -2.28 -1.53 -0.26; In 0.38 2.53 -1.43; O 0.55 -0.59 -2.96; Zn -1.79 -1.51 2.29; In 2.87 1.21 1.31; In -0.89 -3.33 -0.07; O -2.56 0.28 -2.35", "imaginary_wavenumber_cm⁻¹": 1230}, "end": {"hydrogen_is": "a hydroxyl", "hydrogen": [{"nearest_O_Å": 1.057, "next_O_Å": 1.43, "between_those_O_Å": 2.47, "nearest_O's_metals": "Zn at 1.97 Å (4 O), Zn at 2.06 Å (3 O), Zn at 2.18 Å (3 O)", "Bader_charge_e": 0.63}], "trapped_electrons": {"of_the_highest_filled_level": "In with 5 O has 16% (and gains 0.56 e), Zn with 3 O has 16% (and gains 0.44 e), Zn with 3 O has 6% (and gains 0.12 e)", "closest_of_those_metals": "Zn–Zn at 2.56 Å, against 2.71 in the perfect film"}}, "end_over_the_start_eV": {"r²SCAN": 0.38, "HSE06": 0.35, "DD-PBE0": 0.37, "HISS": 0.71, "HSE06, relaxed": 0.32}, "barrier_eV": {"r²SCAN": 2.42, "HSE06": 2.65, "DD-PBE0": 2.67, "HISS": 3.14, "HSE06, relaxed": 2.64}, "barrier's_range_across_methods": {"eV": 0.72, "percent_of_their_mean": 27}, "zero-point_change_eV": -0.1, "rates": {"100 °C": {"prefactor_THz": 1900.0, "log10_of_the_rate_per_second": {"r²SCAN": -17.3, "HSE06": -20.5, "DD-PBE0": -20.8, "HISS": -27.1, "HSE06, relaxed": -20.4}, "range_in_decades": 9.8, "H's_rate_over_D's": 3.1}, "250 °C": {"prefactor_THz": 650.0, "log10_of_the_rate_per_second": {"r²SCAN": -8.5, "HSE06": -10.7, "DD-PBE0": -10.9, "HISS": -15.4, "HSE06, relaxed": -10.6}, "range_in_decades": 7.0, "H's_rate_over_D's": 2.0}, "400 °C": {"prefactor_THz": 440.0, "log10_of_the_rate_per_second": {"r²SCAN": -3.4, "HSE06": -5.2, "DD-PBE0": -5.4, "HISS": -8.9, "HSE06, relaxed": -5.1}, "range_in_decades": 5.4, "H's_rate_over_D's": 1.7}}}], "notes": ["The search ended while the defect was still finding lower forms, so few of this one's hops were tried."]}], "note_on_the_runs": "A run of rough relaxations has up to four, with the time of all and the steps of the longest.", "run_times": ["rough r²SCAN relaxations of a search, in our DFT code, 16 runs (145 atoms): 377 to 1,190 s each on 4 vCPUs (AMD EPYC, Intel Xeon).", "rough r²SCAN bands, with their saddles and descents, in our DFT code, 20 runs (145 atoms): 269 to 3,743 s each on 4 vCPUs (AMD EPYC, Intel Xeon).", "r²SCAN saddle search and single point, in our DFT code, 4 runs (145 atoms): 310 to 718 s each on 8 vCPUs (AMD EPYC, Intel Xeon).", "a rough r²SCAN saddle and its descents, in our DFT code (145 atoms): 469 s on 4 vCPUs (Intel Xeon).", "single points in HSE06, DD-PBE0, HISS, with the search for lower states, in our DFT code, 4 runs (145 atoms): 36 to 98 s each on one H100.", "HSE06 saddle search and single point, in our DFT code, 2 runs (145 atoms): 26 to 30 s each on one H100.", "r²SCAN relaxation and single point, in our DFT code, 2 runs (145 atoms): 265 to 347 s each on 8 vCPUs (Intel Xeon).", "HSE06 relaxation and single point, in our DFT code, 2 runs (145 atoms): 21 to 25 s each on one H100.", "the whole cell's rough r²SCAN force constants, by finite differences, in our DFT code, 3 runs (145 atoms): 130 to 140 s each on one H100."]}